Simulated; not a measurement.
{"material": "I-42m V₃S(110) on I-42d AgInS₂(110)", "family": "metals on semiconductors and insulators", "design": {"substrate": "AgInS2", "film": "V3S", "fit": 1}, "method": "One abrupt interface between two stoichiometric slabs in vacuum, at 0 K, with the film strained to the substrate. Indices are on the axes of each space group's standard setting. Each crystal was relaxed beforehand in r²SCAN+rVV10 in VASP. The learned potential PET-MAD ranked its faces and endings, and with D3 chose the arrangement, and but for magnetic metals and some other magnets set the film's thinning and inner displacements and each slab's far face, which DFT holds as they are. r²SCAN+rVV10 in our DFT code (PAW, 480 eV, dipole correction) relaxed up to 6 Å on each side of the interface, and the same atoms of each slab alone, for up to three pairs of endings. The values are those of the pair with the highest work of separation less the cost of its two cuts, which is the potential's less what the bare slabs gain in DFT. Band edges are those of the unstrained bulk crystals in HSE06, plus any spin–orbit shift from r²SCAN in VASP, lined up by the atoms' potentials in each slab's middle, and followed to the interface along any field there.", "check_against_measurements": {"summary": "The barriers were compared with published measurements on 249 pairs, whatever face was measured and with a pair's two barriers related by its measured gap, and were 0.45 eV off for electrons and 0.53 for holes (root mean square), with the largest misses on wide gaps. Their differences between two substrates under one metal beat predicting none, though for electrons only narrowly without the gaps of over 5 eV, but those between two metals on one substrate didn't: they were 0.44 eV off against 0.38, though 70% of those measured at 0.2 eV or more had the right sign. The works were compared with those of 62 pairs, mostly from liquid drops on ceramics or glass and then raised by 28% (the median by which the solid metals' calculated surface energies exceed their liquids' measured surface tensions), and were 0.76 J/m² too high on average, most of all on nitrides, SiC and diamond, and their differences were worse than predicting none (1.04 against 0.54 J/m²). The dipole is unchecked. Where two metals' barriers were calculated to differ by 0.65 eV or more, the measured difference was typically a third of that, so a ranking of metals is the calculation's, and may not hold in real contacts. The 25 electron barriers that were calculated at 0.6 eV or less, with 1.5 eV or more for holes, were 0.5 eV too low on average. About a fifth of the library was added after this comparison: most of its magnets, ordered alloys and semimetals, every crystal of over 24 atoms, and those with Pr, Nd or a noble gas. Eleven electron barriers with those metals, seven of them Cr's, were then 0.77 eV off, or 0.43 without Cr on BN, which was 2.2 eV too low. Three more were stopped unfinished.", "properties": {"electron barrier": {"bar": "missed, with an error in a change of substrate of 0.63 eV, against a bar of 0.40 and 1.31 for predicting no change", "least_change_taken_as_resolved": "0.65 eV"}, "hole barrier": {"bar": "missed, with an error in a change of substrate of 0.80 eV, against a bar of 0.40 and 1.71 for predicting no change", "least_change_taken_as_resolved": "0.8 eV"}}, "failed": {"a barrier's change between two metals on one substrate": "an error of 0.44 eV, against a bar of 0.40 and 0.38 for predicting no change", "work of separation": "an error in a change of 1.04 J/m², against a bar of 0.45 and 0.54 for predicting no change"}}, "known_limit": "Against measurements of liquid metals on crystals with a gap, this method's works of separation did worse than predicting no change. They are those of ideal, clean faces, and can be many times the measured ones, above all on diamond, SiC and nitrides. Our DFT code often warns that a k-mesh, which is shifted off Γ, lacks the crystal's symmetry. For 107 bulk crystals with that warning, the HSE06 gaps were within 0.1 eV of VASP's. Its effect on the slabs is untested.", "warnings": ["Nothing tests how far the two crystals would react in time, or whether this interface could be grown. Other faces, endings or oxygen contents can give very different values."], "caution": "Some of these results are doubtful; see the notes after them.", "substrate": {"formula": "AgInS2", "space_group": "I-42d", "lattice_lengths_A": [5.877, 5.877, 11.228], "face": "(110)", "cells_in_the_ending": 1, "outer_planes_before_relaxing": "AgInS₂, AgInS₂ at 2.1 Å", "on_the_relaxed_bare_face": "each element's outermost atom lies at a depth of 0.0 Å for S, 1.0 Å for In and 1.0 Å for Ag", "hse06_gap_eV": 1.45, "r2scan_rvv10_gap_without_spin_orbit_coupling_eV": 0.78, "spin_orbit_coupling_included": true, "bare_ionisation_energy_eV": 6.36, "bare_electron_affinity_eV": 4.9}, "film": {"formula": "V3S", "space_group": "I-42m", "lattice_lengths_A": [9.382, 9.382, 4.521], "face": "(110)", "cells_in_the_ending": 1, "outer_planes_before_relaxing": "V₃, S₂ at 0.7 Å, V at 1.4 Å, V₄ at 2.7 Å", "on_the_relaxed_bare_face": "each element's outermost atom lies at a depth of 0.0 Å for V and 0.0 Å for S", "note": "The lattice lengths are the unstrained crystal's, and the bare levels the strained film's.", "bare_work_function_eV": 3.52}, "fit": "3 cells of V₃S(110) on 2 of AgInS₂(110), with [1-1-1] along [1-11], in 93.3 Å² and 184 atoms; the film is strained by +4.3% and −0.6% in the plane and −1.5% along its normal", "values": {"electron_barrier_eV": 0.1, "hole_barrier_eV": 1.36, "work_of_separation_J_per_m2": 1.73, "shortest_distance_across_A": 2.28, "interface_dipole_eV": -1.48}, "standard_errors": {"electron_barrier_eV": 0.2, "hole_barrier_eV": 0.2, "interface_dipole_eV": 0.2}, "definitions": {"electron_barrier_eV": "The substrate's conduction edge less the Fermi level.", "hole_barrier_eV": "The Fermi level less the substrate's valence edge.", "work_of_separation_J_per_m2": "The energy to part the interface into two relaxed slabs, with the film still strained.", "shortest_distance_across_A": "The shortest distance between an atom of the substrate and one of the film.", "interface_dipole_eV": "How far joining raises the film's levels against the substrate's, from where a common vacuum level puts them.", "standard_errors": "Rough allowances for tied endings, a field in a slab, charge in r²SCAN's bands or a semimetal's gap on the k-mesh. They aren't statistical, and leave out the method's own error."}, "search": ["the learned potential PET-MAD, with D3's dispersion, relaxed 32 placings, and has a work of separation of 1.87 J/m² for this one", "AgInS₂ ends, before relaxing and in one cell of its face, in AgInS₂, AgInS₂ at 2.1 Å", "V₃S ends, before relaxing and in one cell of its face, in V₃, S₂ at 0.7 Å, V at 1.4 Å, V₄ at 2.7 Å"], "other_endings": [], "bonding": "shortest distance across 2.28 Å (V–S, the film's atom first); contacts within 1.17 times their covalent radii and 0.7 Å of both atoms' shortest: V–S 8.6 per nm² at 2.28–2.48 Å, V–Ag 6.4 per nm² at 2.68–3.08 Å, V–In 3.2 per nm² at 2.75–2.93 Å", "structure": {"cell_A": [[6.985, 0.0, 0.0], [2.905, 13.36, 0.0], [0.0, 0.0, 48.0]], "symbols": "S Ag In S S Ag In S S Ag In S S Ag In S S Ag In S S Ag In S S Ag In S S Ag In S S Ag In S S Ag In S S Ag In S S Ag In S S Ag In S S Ag In S S Ag In S S Ag In S S Ag In S S Ag In S S Ag In S S Ag In S S Ag In S S Ag In S V V V S S V V V V V V S S V V V V V V S S V V V V V V S S V V V V V V S S V V V V V V S S V V V V V V S S V V V V V V S S V V V V V V S S V V V V V V S S V V V V V V S S V V V V V V S S V V V", "substrate_atoms": 88, "positions_from_the_learned_potential_A": [[2.33, 0.76, 6.87], [2.69, 2.94, 7.92], [3.34, 13.14, 7.88], [4.9, 4.12, 7.38], [5.76, 0.76, 9.39], [3.2, 0.15, 9.14], [5.97, 3.22, 9.4], [1.25, 4.23, 9.51], [4.82, 4.1, 11.43], [2.93, 13.32, 11.5], [2.47, 3.36, 11.48], [2.4, 0.87, 11.49], [1.37, 4.21, 13.51], [5.96, 3.34, 13.55], [3.49, 0.0, 13.55], [5.83, 0.8, 13.6], [2.34, 0.8, 15.59], [2.47, 3.34, 15.63], [6.98, 0.0, 15.63], [4.86, 4.21, 15.67], [5.88, 0.87, 17.67], [3.49, 0.0, 17.71], [5.96, 3.34, 17.71], [1.32, 4.14, 17.75], [4.81, 4.14, 19.74], [6.98, 0.0, 19.79], [2.47, 3.34, 19.79], [2.39, 0.87, 19.83], [1.37, 4.21, 21.82], [5.96, 3.34, 21.87], [3.49, 0.0, 21.87], [5.83, 0.8, 21.91], [2.46, 0.67, 24.01], [2.69, 3.14, 23.71], [3.02, 13.27, 23.8], [4.98, 4.21, 24.14], [6.07, 0.8, 25.84], [3.64, 0.06, 26.44], [6.47, 3.26, 25.89], [1.59, 4.44, 25.69], [5.47, 3.07, 28.18], [0.81, 0.22, 27.62], [3.0, 4.44, 27.8], [2.67, 1.75, 28.06], [7.27, 7.44, 6.87], [7.64, 9.62, 7.92], [5.38, 6.46, 7.88], [2.86, 10.8, 7.38], [3.72, 7.44, 9.39], [8.14, 6.83, 9.14], [3.93, 9.9, 9.4], [6.2, 10.91, 9.51], [2.78, 10.78, 11.43], [4.97, 6.64, 11.5], [7.42, 10.04, 11.48], [7.35, 7.55, 11.49], [6.31, 10.89, 13.51], [3.92, 10.02, 13.55], [8.44, 6.68, 13.55], [3.79, 7.48, 13.6], [7.28, 7.48, 15.59], [7.42, 10.02, 15.63], [4.94, 6.68, 15.63], [2.82, 10.89, 15.67], [3.84, 7.55, 17.67], [8.44, 6.68, 17.71], [3.92, 10.02, 17.71], [6.26, 10.82, 17.75], [2.77, 10.82, 19.74], [4.94, 6.68, 19.79], [7.42, 10.02, 19.79], [7.33, 7.55, 19.83], [6.31, 10.89, 21.82], [3.92, 10.02, 21.87], [8.44, 6.68, 21.87], [3.79, 7.48, 21.91], [7.16, 7.61, 23.81], [7.3, 10.16, 24.03], [4.87, 6.69, 24.0], [2.76, 10.85, 23.94], [3.63, 7.73, 25.92], [8.04, 6.99, 26.1], [3.89, 10.19, 26.04], [6.23, 10.93, 26.15], [2.74, 11.29, 28.02], [2.71, 7.51, 28.32], [7.22, 9.24, 27.76], [6.36, 6.72, 28.12], [2.42, 7.96, 41.13], [5.45, 12.6, 40.86], [4.44, 9.71, 40.9], [6.67, 10.51, 41.01], [3.27, 11.74, 41.09], [8.84, 10.03, 40.12], [6.98, 11.95, 38.89], [3.75, 8.29, 38.9], [2.12, 0.42, 38.87], [4.34, 11.02, 38.88], [4.62, 1.1, 37.69], [3.3, 11.82, 36.95], [6.7, 10.55, 36.96], [4.44, 9.78, 36.58], [5.57, 12.64, 36.58], [8.13, 12.27, 36.28], [8.8, 10.04, 35.0], [6.24, 10.44, 34.66], [3.74, 11.98, 34.65], [5.99, 12.78, 34.26], [4.0, 9.6, 34.28], [2.57, 7.82, 33.58], [3.37, 0.81, 32.33], [3.02, 10.53, 32.37], [5.67, 11.54, 32.33], [5.13, 8.77, 32.38], [8.16, 12.23, 31.12], [4.04, 9.55, 30.42], [6.01, 12.81, 30.32], [3.79, 11.91, 30.13], [6.18, 10.44, 30.23], [4.44, 1.4, 29.64], [3.78, 3.51, 41.13], [6.81, 8.14, 40.86], [5.8, 5.26, 40.9], [8.03, 6.06, 41.01], [4.63, 7.29, 41.09], [3.21, 5.58, 40.12], [8.34, 7.49, 38.89], [5.11, 3.84, 38.9], [6.38, 9.32, 38.87], [5.7, 6.57, 38.88], [8.89, 10.01, 37.69], [4.66, 7.37, 36.95], [8.06, 6.1, 36.96], [5.8, 5.32, 36.58], [6.93, 8.19, 36.58], [2.5, 7.82, 36.28], [3.17, 5.59, 35.0], [7.59, 5.97, 34.68], [5.12, 7.53, 34.67], [7.35, 8.33, 34.29], [5.34, 5.12, 34.33], [3.91, 3.33, 33.57], [7.71, 9.79, 32.45], [4.39, 6.1, 32.46], [7.05, 7.01, 32.44], [6.44, 4.32, 32.44], [2.53, 7.84, 31.12], [5.3, 5.08, 30.54], [7.26, 8.4, 30.64], [5.17, 7.44, 30.1], [7.51, 6.07, 30.12], [8.78, 10.12, 29.86], [8.05, 12.42, 41.13], [1.19, 3.69, 40.86], [0.18, 0.8, 40.9], [2.41, 1.61, 41.01], [5.99, 2.84, 41.09], [4.57, 1.12, 40.12], [2.72, 3.04, 38.89], [9.37, 12.75, 38.9], [7.74, 4.87, 38.87], [7.06, 2.11, 38.88], [3.26, 5.55, 37.69], [6.02, 2.92, 36.95], [2.43, 1.64, 36.96], [7.15, 0.87, 36.58], [1.31, 3.73, 36.58], [3.86, 3.36, 36.28], [4.53, 1.13, 35.0], [1.98, 1.5, 34.67], [6.46, 3.05, 34.67], [1.72, 3.87, 34.3], [6.71, 0.69, 34.27], [8.18, 12.27, 33.55], [2.03, 5.31, 32.44], [5.72, 1.6, 32.34], [1.4, 2.57, 32.45], [3.64, 13.21, 32.34], [3.85, 3.29, 31.19], [6.6, 0.61, 30.33], [1.62, 3.89, 30.51], [6.44, 3.01, 30.25], [1.79, 1.5, 30.23], [3.1, 5.65, 30.2]], "relaxed_positions_A": [[2.33, 0.76, 6.87], [2.69, 2.94, 7.92], [3.34, 13.14, 7.88], [4.9, 4.12, 7.38], [5.76, 0.76, 9.39], [3.2, 0.15, 9.14], [5.97, 3.22, 9.4], [1.25, 4.23, 9.51], [4.82, 4.1, 11.43], [2.93, 13.32, 11.5], [2.47, 3.36, 11.48], [2.4, 0.87, 11.49], [1.37, 4.21, 13.51], [5.96, 3.34, 13.55], [3.49, 0.0, 13.55], [5.83, 0.8, 13.6], [2.34, 0.8, 15.59], [2.47, 3.34, 15.63], [6.98, 0.0, 15.63], [4.86, 4.21, 15.67], [5.88, 0.87, 17.67], [3.49, 0.0, 17.71], [5.96, 3.34, 17.71], [1.32, 4.14, 17.75], [4.81, 4.14, 19.74], [6.98, 0.0, 19.79], [2.47, 3.34, 19.79], [2.39, 0.87, 19.83], [1.37, 4.21, 21.82], [5.96, 3.34, 21.87], [3.49, 0.0, 21.87], [5.83, 0.8, 21.91], [2.44, 0.67, 23.99], [2.63, 3.16, 23.79], [3.0, 13.25, 23.81], [4.95, 4.2, 24.12], [6.06, 0.78, 25.84], [3.6, 0.09, 26.38], [6.45, 3.23, 25.88], [1.55, 4.47, 25.71], [5.5, 3.02, 28.19], [0.83, 0.24, 27.63], [3.06, 4.44, 27.79], [2.71, 1.77, 28.07], [7.27, 7.44, 6.87], [7.64, 9.62, 7.92], [5.38, 6.46, 7.88], [2.86, 10.8, 7.38], [3.72, 7.44, 9.39], [8.14, 6.83, 9.14], [3.93, 9.9, 9.4], [6.2, 10.91, 9.51], [2.78, 10.78, 11.43], [4.97, 6.64, 11.5], [7.42, 10.04, 11.48], [7.35, 7.55, 11.49], [6.31, 10.89, 13.51], [3.92, 10.02, 13.55], [8.44, 6.68, 13.55], [3.79, 7.48, 13.6], [7.28, 7.48, 15.59], [7.42, 10.02, 15.63], [4.94, 6.68, 15.63], [2.82, 10.89, 15.67], [3.84, 7.55, 17.67], [8.44, 6.68, 17.71], [3.92, 10.02, 17.71], [6.26, 10.82, 17.75], [2.77, 10.82, 19.74], [4.94, 6.68, 19.79], [7.42, 10.02, 19.79], [7.33, 7.55, 19.83], [6.31, 10.89, 21.82], [3.92, 10.02, 21.87], [8.44, 6.68, 21.87], [3.79, 7.48, 21.91], [7.15, 7.61, 23.8], [7.29, 10.15, 24.04], [4.86, 6.67, 24.0], [2.75, 10.82, 23.94], [3.63, 7.71, 25.94], [8.03, 7.02, 26.08], [3.84, 10.17, 26.06], [6.17, 10.94, 26.12], [2.7, 11.31, 28.01], [2.66, 7.51, 28.35], [7.17, 9.26, 27.75], [6.38, 6.7, 28.08], [2.43, 7.95, 41.2], [5.46, 12.58, 40.94], [4.45, 9.69, 40.97], [6.68, 10.49, 41.08], [3.28, 11.73, 41.16], [8.84, 10.01, 40.19], [6.99, 11.93, 38.96], [3.76, 8.27, 38.97], [2.13, 0.4, 38.95], [4.34, 11.0, 38.95], [4.63, 1.08, 37.76], [3.31, 11.81, 37.02], [6.71, 10.53, 37.03], [4.44, 9.76, 36.65], [5.58, 12.62, 36.65], [8.14, 12.25, 36.35], [8.81, 10.02, 35.07], [6.24, 10.41, 34.74], [3.76, 11.97, 34.73], [5.98, 12.77, 34.3], [4.0, 9.59, 34.32], [2.58, 7.8, 33.62], [3.38, 0.83, 32.39], [3.03, 10.53, 32.42], [5.7, 11.51, 32.36], [5.11, 8.77, 32.4], [8.18, 12.23, 31.15], [4.04, 9.58, 30.45], [6.02, 12.81, 30.34], [3.82, 11.94, 30.14], [6.21, 10.45, 30.24], [4.45, 1.4, 29.68], [3.79, 3.49, 41.2], [6.82, 8.12, 40.94], [5.81, 5.24, 40.97], [8.04, 6.04, 41.08], [4.64, 7.27, 41.16], [3.22, 5.56, 40.19], [8.35, 7.47, 38.96], [5.12, 3.82, 38.97], [6.39, 9.31, 38.95], [5.7, 6.55, 38.95], [8.89, 9.99, 37.76], [4.67, 7.35, 37.02], [8.07, 6.08, 37.03], [5.8, 5.31, 36.65], [6.94, 8.17, 36.65], [2.51, 7.8, 36.35], [3.18, 5.57, 35.07], [7.6, 5.96, 34.76], [5.12, 7.54, 34.75], [7.36, 8.32, 34.33], [5.34, 5.11, 34.37], [3.91, 3.33, 33.62], [7.7, 9.79, 32.48], [4.38, 6.1, 32.49], [7.03, 6.99, 32.46], [6.44, 4.31, 32.48], [2.55, 7.85, 31.13], [5.36, 5.11, 30.57], [7.28, 8.39, 30.66], [5.18, 7.48, 30.07], [7.57, 6.06, 30.07], [8.79, 10.13, 29.85], [8.06, 12.4, 41.2], [1.2, 3.67, 40.94], [0.19, 0.79, 40.97], [2.42, 1.59, 41.08], [6.0, 2.82, 41.16], [4.58, 1.1, 40.19], [2.72, 3.02, 38.96], [9.38, 12.73, 38.97], [7.75, 4.85, 38.95], [7.06, 2.09, 38.95], [3.27, 5.54, 37.76], [6.03, 2.9, 37.02], [2.44, 1.63, 37.03], [7.16, 0.85, 36.65], [1.32, 3.71, 36.65], [3.87, 3.35, 36.35], [4.54, 1.12, 35.07], [1.98, 1.48, 34.74], [6.48, 3.04, 34.75], [1.71, 3.86, 34.34], [6.72, 0.68, 34.31], [8.17, 12.27, 33.59], [2.05, 5.31, 32.47], [5.73, 1.62, 32.39], [1.43, 2.56, 32.45], [3.62, 13.18, 32.35], [3.86, 3.3, 31.21], [6.61, 0.64, 30.34], [1.66, 3.89, 30.5], [6.51, 3.06, 30.25], [1.81, 1.48, 30.27], [3.15, 5.68, 30.24]], "largest_force_eV_per_A": 0.041}, "notes_on_the_results": {"warnings": ["The Fermi level has reached r²SCAN's own conduction band, whose carriers hold it back, so the barriers are less sure. The edges are read just behind the relaxed atoms.", "The joined cell has rearranged, moving an atom of Ag in AgInS₂ by 2.4 Å, and another search could end elsewhere.", "The crystals have begun to react or mix, and the values include that. These atoms have lost at least half of their shortest bonds to their own crystal, and are bonded to the other: 1 Ag of AgInS₂ (from S to V)."]}, "run_times": ["structure search with the learned potential PET-MAD and D3 (184 atoms): 294 s on 16 vCPUs (Intel Xeon).", "r²SCAN+rVV10 potentials and edges of a bulk crystal in our DFT code (8 atoms): 7 s on 16 vCPUs (AMD EPYC).", "HSE06 band edges of a bulk crystal in our DFT code (8 atoms): 20 s on 16 vCPUs (AMD EPYC).", "r²SCAN+rVV10 relaxation of a slab in our DFT code, 3 runs (88 to 184 atoms): 183 to 790 s each on 16 vCPUs (AMD EPYC).", "r²SCAN+rVV10 single point of a slab in our DFT code (184 atoms): 465 s on 60 vCPUs (Intel Xeon).", "r²SCAN+rVV10 single point of a slab in our DFT code, 2 runs (88 to 96 atoms): 180 to 262 s each on 16 vCPUs (AMD EPYC)."]}